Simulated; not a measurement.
{"material": "R-3m Bi₂GeTe₄(0001) on P4₂/mnm GeO₂(100)", "family": "junctions of semiconductors and insulators", "design": {"substrate": "GeO2", "film": "Bi2GeTe4", "fit": 1}, "method": "One abrupt interface between two stoichiometric slabs in vacuum, at 0 K, with the film strained to the substrate. Indices are on the axes of each space group's standard setting. Each crystal was relaxed beforehand in r²SCAN+rVV10 in VASP. The learned potential PET-MAD ranked its faces and endings, and with D3 chose the arrangement, and but for magnetic metals and some other magnets set the film's thinning and inner displacements and each slab's far face, which DFT holds as they are. r²SCAN+rVV10 in our DFT code (PAW, 480 eV, dipole correction) relaxed up to 6 Å on each side of the interface, and the same atoms of each slab alone, for up to three pairs of endings. The values are those of the pair with the highest work of separation less the cost of its two cuts, which is the potential's less what the bare slabs gain in DFT. Band edges are those of the unstrained bulk crystals in HSE06, plus any spin–orbit shift, lined up by the atoms' potentials in each slab's middle, and followed to the interface along any field there. The spin–orbit shifts of Bi₂GeTe₄ are HSE06's own, on that build. They're how far the whole zone's edges move, against the mean potential, when the coupling is turned on. The spin–orbit shifts of GeO₂ are from r²SCAN in VASP.", "check_against_measurements": {"summary": "The valence offsets were compared with published measurements on 103 pairs, whatever face was measured, and the conduction offsets on 40, many of them derived from measured gaps. They were 0.91 and 0.93 eV off (root mean square). Half of the valence offsets were within 0.38 eV, but 19 missed by over 1 eV, and the worst by 3.9 eV. Sorted afterwards, those with a face that is said to be made neutral by a partly filled plane, or with a warning of a field, did no better than predicting no change, and those with a gap of over 6 eV were about 1.2 eV off. The work and the dipole are unchecked. About a fifth of the library was added after this comparison: most of its magnets, ordered alloys and semimetals, every crystal of over 24 atoms, and those with Pr, Nd or a noble gas.", "properties": {"valence offset": {"bar": "missed, with a mean error in a change of 0.92 eV, against a bar of 0.35 and 1.76 for predicting no change", "least_change_taken_as_resolved": "0.95 eV"}, "conduction offset": {"bar": "missed, with a mean error in a change of 0.70 eV, against a bar of 0.35 and 1.42 for predicting no change", "least_change_taken_as_resolved": "0.95 eV"}}}, "known_limit": "Our DFT code often warns that a k-mesh, which is shifted off Γ, lacks the crystal's symmetry. For 107 bulk crystals with that warning, the HSE06 gaps were within 0.1 eV of VASP's. Its effect on the slabs is untested.", "warnings": ["Nothing tests how far the two crystals would react in time, or whether this interface could be grown. Other faces, endings or oxygen contents can give very different values."], "caution": "Some of these results are doubtful; see the notes after them.", "substrate": {"formula": "GeO2", "space_group": "P4_2/mnm", "lattice_lengths_A": [4.4, 4.4, 2.875], "face": "(100)", "cells_in_the_ending": 1, "outer_planes_before_relaxing": "O, Ge at 0.9 Å, O at 1.7 Å, O at 2.2 Å", "on_the_relaxed_bare_face": "each element's outermost atom lies at a depth of 0.0 Å for O and 1.0 Å for Ge", "hse06_gap_eV": 3.75, "r2scan_rvv10_gap_without_spin_orbit_coupling_eV": 2.51, "spin_orbit_coupling_included": true, "bare_ionisation_energy_eV": 9.57, "bare_electron_affinity_eV": 5.82}, "film": {"formula": "Bi2GeTe4", "space_group": "R-3m", "lattice_lengths_A": [4.333, 4.333, 42.277], "face": "(0001)", "cells_in_the_ending": 1, "outer_planes_before_relaxing": "Te, Bi at 1.7 Å", "on_the_relaxed_bare_face": "each element's outermost atom lies at a depth of 0.0 Å for Te, 1.8 Å for Bi and 5.6 Å for Ge", "note": "The lattice lengths are the unstrained crystal's, and the bare levels the strained film's.", "hse06_gap_eV": 0.11, "r2scan_rvv10_gap_without_spin_orbit_coupling_eV": 0.88, "spin_orbit_coupling_included": true, "bare_ionisation_energy_eV": 5.09, "bare_electron_affinity_eV": 4.98}, "fit": "4 cells of Bi₂GeTe₄(0001) on 5 of GeO₂(100), with [1-210] along [010], in 63.2 Å² and 176 atoms; the film is strained by +1.6% and −4.2% in the plane and +2.1% along its normal", "values": {"valence_offset_eV": 3.81, "conduction_offset_eV": 0.17, "work_of_separation_J_per_m2": 0.24, "shortest_distance_across_A": 3.16, "interface_dipole_eV": -0.67, "alignment": "a broken gap (type III), with the lower conduction edge in GeO₂ and the higher valence edge in Bi₂GeTe₄"}, "standard_errors": {"valence_offset_eV": 0.2, "conduction_offset_eV": 0.2, "interface_dipole_eV": 0.2}, "definitions": {"valence_offset_eV": "The film's valence edge less the substrate's.", "conduction_offset_eV": "The film's conduction edge less the substrate's.", "work_of_separation_J_per_m2": "The energy to part the interface into two relaxed slabs, with the film still strained.", "shortest_distance_across_A": "The shortest distance between an atom of the substrate and one of the film.", "interface_dipole_eV": "How far joining raises the film's levels against the substrate's, from where a common vacuum level puts them.", "standard_errors": "Rough allowances for tied endings, a field in a slab, charge in r²SCAN's bands or a semimetal's gap on the k-mesh. They aren't statistical, and leave out the method's own error."}, "search": ["the learned potential PET-MAD, with D3's dispersion, relaxed 32 placings, and has a work of separation of 0.31 J/m² for this one", "GeO₂ ends, before relaxing and in one cell of its face, in O, Ge at 0.9 Å, O at 1.7 Å, O at 2.2 Å", "Bi₂GeTe₄ ends, before relaxing and in one cell of its face, in Te, Bi at 1.7 Å"], "other_endings": [], "bonding": "shortest distance across 3.16 Å (Te–O, the film's atom first); contacts within 1.17 times their covalent radii and 0.7 Å of both atoms' shortest: none", "structure": {"cell_A": [[0.0, 4.4, 0.0], [-14.376, 0.0, 0.0], [0.0, 0.0, 60.48]], "symbols": "O Ge O O Ge O O Ge O O Ge O O Ge O O Ge O O Ge O O Ge O O Ge O O Ge O O Ge O O Ge O O Ge O O Ge O O Ge O O Ge O O Ge O O Ge O O Ge O O Ge O O Ge O O Ge O O Ge O O Ge O O Ge O O Ge O O Ge O O Ge O O Ge O O Ge O O Ge O O Ge O O Ge O O Ge O O Ge O O Ge O O Ge O O Ge O O Ge O O Ge O Te Bi Te Ge Te Bi Te Te Bi Te Ge Te Bi Te Te Bi Te Ge Te Bi Te Te Bi Te Ge Te Bi Te Te Bi Te Ge Te Bi Te Te Bi Te Ge Te Bi Te Te Bi Te Ge Te Bi Te Te Bi Te Ge Te Bi Te", "substrate_atoms": 120, "positions_from_the_learned_potential_A": [[-11.5, 1.6, 7.31], [-10.06, 2.12, 8.29], [-11.5, 3.2, 9.06], [-10.06, 0.92, 9.67], [-11.5, 0.0, 10.49], [-10.06, 3.54, 11.33], [-11.5, 1.34, 11.84], [-10.06, 2.2, 12.69], [-11.5, 3.06, 13.54], [-10.06, 0.86, 14.03], [-11.5, 0.0, 14.89], [-10.06, 3.54, 15.74], [-11.5, 1.34, 16.23], [-10.06, 2.2, 17.09], [-11.5, 3.06, 17.94], [-10.06, 0.86, 18.43], [-11.5, 0.0, 19.29], [-10.06, 3.55, 20.16], [-11.5, 1.34, 20.66], [-10.06, 2.21, 21.49], [-11.5, 3.12, 22.33], [-10.06, 1.01, 22.93], [-11.5, 4.33, 23.68], [-10.06, 3.83, 24.7], [-8.63, 1.6, 7.31], [-7.19, 2.12, 8.29], [-8.63, 3.2, 9.06], [-7.19, 0.92, 9.67], [-8.63, 0.0, 10.49], [-7.19, 3.54, 11.33], [-8.63, 1.34, 11.84], [-7.19, 2.2, 12.69], [-8.63, 3.06, 13.54], [-7.19, 0.86, 14.03], [-8.63, 0.0, 14.89], [-7.19, 3.54, 15.74], [-8.63, 1.34, 16.23], [-7.19, 2.2, 17.09], [-8.63, 3.06, 17.94], [-7.19, 0.86, 18.43], [-8.63, 0.0, 19.29], [-7.19, 3.55, 20.16], [-8.63, 1.35, 20.66], [-7.19, 2.21, 21.48], [-8.62, 3.12, 22.34], [-7.19, 1.01, 22.93], [-8.62, 4.34, 23.69], [-7.18, 3.84, 24.7], [-5.75, 1.6, 7.31], [-4.31, 2.12, 8.29], [-5.75, 3.2, 9.06], [-4.31, 0.92, 9.67], [-5.75, 0.0, 10.49], [-4.31, 3.54, 11.33], [-5.75, 1.34, 11.84], [-4.31, 2.2, 12.69], [-5.75, 3.06, 13.54], [-4.31, 0.86, 14.03], [-5.75, 0.0, 14.89], [-4.31, 3.54, 15.74], [-5.75, 1.34, 16.23], [-4.31, 2.2, 17.09], [-5.75, 3.06, 17.94], [-4.31, 0.86, 18.43], [-5.75, 0.0, 19.29], [-4.31, 3.55, 20.15], [-5.75, 1.34, 20.66], [-4.31, 2.21, 21.48], [-5.75, 3.12, 22.32], [-4.31, 1.02, 22.93], [-5.75, 4.34, 23.67], [-4.3, 3.8, 24.65], [-2.88, 1.6, 7.31], [-1.44, 2.12, 8.29], [-2.88, 3.2, 9.06], [-1.44, 0.92, 9.67], [-2.88, 0.0, 10.49], [-1.44, 3.54, 11.33], [-2.88, 1.34, 11.84], [-1.44, 2.2, 12.69], [-2.88, 3.06, 13.54], [-1.44, 0.86, 14.03], [-2.88, 0.0, 14.89], [-1.44, 3.54, 15.74], [-2.88, 1.34, 16.23], [-1.44, 2.2, 17.09], [-2.88, 3.06, 17.94], [-1.44, 0.86, 18.43], [-2.88, 0.0, 19.29], [-1.44, 3.55, 20.15], [-2.88, 1.34, 20.66], [-1.44, 2.21, 21.48], [-2.87, 3.12, 22.32], [-1.44, 1.01, 22.92], [-2.87, 4.34, 23.66], [-1.44, 3.84, 24.69], [-0.0, 1.6, 7.31], [-12.94, 2.12, 8.29], [-14.38, 3.2, 9.06], [-12.94, 0.92, 9.67], [-14.38, 0.0, 10.49], [-12.94, 3.54, 11.33], [-0.0, 1.34, 11.84], [-12.94, 2.2, 12.69], [0.0, 3.06, 13.54], [-12.94, 0.86, 14.03], [0.0, 0.0, 14.89], [-12.94, 3.54, 15.74], [0.0, 1.34, 16.23], [-12.94, 2.2, 17.09], [0.0, 3.06, 17.94], [-12.94, 0.86, 18.43], [0.0, 0.0, 19.29], [-12.94, 3.55, 20.16], [-14.38, 1.34, 20.66], [-12.94, 2.21, 21.49], [-0.0, 3.12, 22.32], [-12.94, 1.01, 22.93], [-0.0, 4.33, 23.68], [-12.94, 3.81, 24.68], [-0.22, 4.34, 53.17], [-12.14, 4.34, 51.4], [-13.28, 2.14, 49.27], [-0.05, 4.34, 47.61], [-12.0, 4.34, 45.94], [-13.19, 2.14, 43.82], [-14.34, 4.34, 42.04], [-12.1, 4.34, 38.8], [-13.26, 2.14, 37.02], [-0.07, 4.34, 34.9], [-1.25, 2.14, 33.23], [-13.16, 2.13, 31.6], [-14.3, 4.35, 29.42], [-1.06, 2.13, 27.66], [-11.0, 2.14, 53.17], [-8.55, 2.14, 51.4], [-9.69, 4.34, 49.27], [-10.83, 2.14, 47.61], [-8.41, 2.14, 45.94], [-9.59, 4.34, 43.82], [-10.75, 2.14, 42.04], [-8.51, 2.14, 38.8], [-9.67, 4.34, 37.02], [-10.85, 2.14, 34.9], [-12.03, 4.34, 33.23], [-9.57, 4.35, 31.62], [-10.69, 2.13, 29.45], [-11.83, 4.34, 27.71], [-7.41, 4.34, 53.17], [-4.96, 4.34, 51.4], [-6.1, 2.14, 49.27], [-7.24, 4.34, 47.61], [-4.81, 4.34, 45.94], [-6.0, 2.14, 43.82], [-7.15, 4.34, 42.04], [-4.91, 4.34, 38.8], [-6.07, 2.14, 37.02], [-7.25, 4.34, 34.9], [-8.43, 2.14, 33.23], [-5.97, 2.14, 31.59], [-7.12, 4.35, 29.42], [-8.27, 2.14, 27.66], [-3.81, 2.14, 53.17], [-1.36, 2.14, 51.4], [-2.5, 4.34, 49.27], [-3.64, 2.14, 47.61], [-1.22, 2.14, 45.94], [-2.41, 4.34, 43.82], [-3.56, 2.14, 42.04], [-1.32, 2.14, 38.8], [-2.48, 4.34, 37.02], [-3.66, 2.14, 34.9], [-4.84, 4.34, 33.23], [-2.38, 4.35, 31.61], [-3.51, 2.13, 29.45], [-4.67, 4.35, 27.71]], "relaxed_positions_A": [[-11.5, 1.6, 7.31], [-10.06, 2.12, 8.29], [-11.5, 3.2, 9.06], [-10.06, 0.92, 9.67], [-11.5, 0.0, 10.49], [-10.06, 3.54, 11.33], [-11.5, 1.34, 11.84], [-10.06, 2.2, 12.69], [-11.5, 3.06, 13.54], [-10.06, 0.86, 14.03], [-11.5, 0.0, 14.89], [-10.06, 3.54, 15.74], [-11.5, 1.34, 16.23], [-10.06, 2.2, 17.09], [-11.5, 3.06, 17.94], [-10.06, 0.86, 18.43], [-11.5, 0.0, 19.29], [-10.06, 3.55, 20.14], [-11.5, 1.34, 20.65], [-10.06, 2.2, 21.49], [-11.5, 3.12, 22.31], [-10.06, 1.0, 22.92], [-11.5, 4.32, 23.69], [-10.06, 3.79, 24.67], [-8.63, 1.6, 7.31], [-7.19, 2.12, 8.29], [-8.63, 3.2, 9.06], [-7.19, 0.92, 9.67], [-8.63, 0.0, 10.49], [-7.19, 3.54, 11.33], [-8.63, 1.34, 11.84], [-7.19, 2.2, 12.69], [-8.63, 3.06, 13.54], [-7.19, 0.86, 14.03], [-8.63, 0.0, 14.89], [-7.19, 3.54, 15.74], [-8.63, 1.34, 16.23], [-7.19, 2.2, 17.09], [-8.63, 3.06, 17.94], [-7.19, 0.86, 18.43], [-8.63, 0.0, 19.29], [-7.19, 3.54, 20.14], [-8.63, 1.34, 20.65], [-7.19, 2.2, 21.49], [-8.62, 3.12, 22.31], [-7.19, 0.99, 22.92], [-8.63, 4.32, 23.7], [-7.18, 3.79, 24.67], [-5.75, 1.6, 7.31], [-4.31, 2.12, 8.29], [-5.75, 3.2, 9.06], [-4.31, 0.92, 9.67], [-5.75, 0.0, 10.49], [-4.31, 3.54, 11.33], [-5.75, 1.34, 11.84], [-4.31, 2.2, 12.69], [-5.75, 3.06, 13.54], [-4.31, 0.86, 14.03], [-5.75, 0.0, 14.89], [-4.31, 3.54, 15.74], [-5.75, 1.34, 16.23], [-4.31, 2.2, 17.09], [-5.75, 3.06, 17.94], [-4.31, 0.86, 18.43], [-5.75, 0.0, 19.29], [-4.31, 3.54, 20.14], [-5.75, 1.34, 20.65], [-4.31, 2.2, 21.49], [-5.75, 3.12, 22.3], [-4.31, 1.0, 22.92], [-5.75, 4.32, 23.68], [-4.31, 3.75, 24.63], [-2.88, 1.6, 7.31], [-1.44, 2.12, 8.29], [-2.88, 3.2, 9.06], [-1.44, 0.92, 9.67], [-2.88, 0.0, 10.49], [-1.44, 3.54, 11.33], [-2.88, 1.34, 11.84], [-1.44, 2.2, 12.69], [-2.88, 3.06, 13.54], [-1.44, 0.86, 14.03], [-2.88, 0.0, 14.89], [-1.44, 3.54, 15.74], [-2.88, 1.34, 16.23], [-1.44, 2.2, 17.09], [-2.88, 3.06, 17.94], [-1.44, 0.86, 18.43], [-2.88, 0.0, 19.29], [-1.44, 3.54, 20.13], [-2.88, 1.34, 20.64], [-1.44, 2.2, 21.48], [-2.87, 3.12, 22.3], [-1.44, 0.99, 22.91], [-2.87, 4.32, 23.68], [-1.44, 3.8, 24.66], [-0.0, 1.6, 7.31], [-12.94, 2.12, 8.29], [-14.38, 3.2, 9.06], [-12.94, 0.92, 9.67], [-14.38, 0.0, 10.49], [-12.94, 3.54, 11.33], [-0.0, 1.34, 11.84], [-12.94, 2.2, 12.69], [0.0, 3.06, 13.54], [-12.94, 0.86, 14.03], [0.0, 0.0, 14.89], [-12.94, 3.54, 15.74], [0.0, 1.34, 16.23], [-12.94, 2.2, 17.09], [0.0, 3.06, 17.94], [-12.94, 0.86, 18.43], [0.0, 0.0, 19.29], [-12.94, 3.54, 20.14], [-14.38, 1.34, 20.64], [-12.94, 2.2, 21.49], [-0.0, 3.12, 22.3], [-12.94, 1.0, 22.92], [-0.0, 4.32, 23.68], [-12.95, 3.77, 24.65], [-0.21, 4.35, 53.16], [-12.13, 4.36, 51.4], [-13.27, 2.15, 49.26], [-0.04, 4.35, 47.61], [-11.99, 4.35, 45.94], [-13.18, 2.16, 43.81], [-14.33, 4.35, 42.04], [-12.09, 4.35, 38.79], [-13.25, 2.16, 37.02], [-0.05, 4.35, 34.89], [-1.23, 2.15, 33.22], [-13.17, 2.14, 31.54], [-14.3, 4.36, 29.4], [-1.07, 2.13, 27.63], [-10.99, 2.16, 53.16], [-8.54, 2.16, 51.4], [-9.68, 4.35, 49.26], [-10.82, 2.15, 47.61], [-8.4, 2.15, 45.94], [-9.58, 4.36, 43.81], [-10.74, 2.15, 42.04], [-8.5, 2.15, 38.79], [-9.65, 4.36, 37.02], [-10.84, 2.15, 34.89], [-12.02, 4.35, 33.22], [-9.57, 4.36, 31.57], [-10.68, 2.15, 29.45], [-11.84, 4.37, 27.7], [-7.4, 4.35, 53.16], [-4.94, 4.36, 51.4], [-6.08, 2.15, 49.26], [-7.22, 4.35, 47.61], [-4.8, 4.35, 45.94], [-5.99, 2.16, 43.81], [-7.14, 4.35, 42.04], [-4.9, 4.35, 38.79], [-6.06, 2.16, 37.02], [-7.24, 4.35, 34.89], [-8.42, 2.15, 33.22], [-5.98, 2.14, 31.54], [-7.12, 4.36, 29.41], [-8.26, 2.14, 27.63], [-3.8, 2.16, 53.16], [-1.35, 2.16, 51.4], [-2.49, 4.35, 49.26], [-3.63, 2.15, 47.61], [-1.21, 2.15, 45.94], [-2.4, 4.36, 43.81], [-3.55, 2.15, 42.04], [-1.31, 2.15, 38.79], [-2.47, 4.36, 37.02], [-3.65, 2.15, 34.89], [-4.83, 4.35, 33.22], [-2.37, 4.36, 31.57], [-3.5, 2.15, 29.46], [-4.66, 4.37, 27.71]], "largest_force_eV_per_A": 0.056}, "notes_on_the_results": {"warnings": ["Spin–orbit coupling may close or invert Bi₂GeTe₄'s gap, so its edges may be out by a few tenths of an eV.", "In r²SCAN's narrower gaps the two crystals' bands overlap, so charge that passes between them may make the offsets too small.", "The comparison with measurements had no search of the whole zone, and took every spin–orbit shift from r²SCAN, so it doesn't test how the edges of Bi₂GeTe₄ are found here."]}, "run_times": ["structure search with the learned potential PET-MAD and D3 (176 atoms): 422 s on 16 vCPUs (Intel Xeon).", "r²SCAN+rVV10 potentials and edges of a bulk crystal in our DFT code, 2 runs (6 to 7 atoms): 4 to 7 s each on 16 vCPUs (AMD EPYC).", "HSE06 band edges of a bulk crystal in our DFT code, 2 runs (6 to 7 atoms): 5 to 14 s each on 16 vCPUs (AMD EPYC).", "r²SCAN+rVV10 relaxation of a slab in our DFT code, 3 runs (56 to 176 atoms): 117 to 1,238 s each on 16 vCPUs (AMD EPYC, Intel Xeon).", "r²SCAN+rVV10 single point of a slab in our DFT code, 3 runs (56 to 176 atoms): 62 to 1,003 s each on 16 vCPUs (AMD EPYC, Intel Xeon).", "HSE06 band edges of GeO₂, at listed points and over the zone, in our DFT code (6 atoms): 7 s on 16 vCPUs (AMD EPYC).", "HSE06 band edges of Bi₂GeTe₄, at listed points and over the zone, in our DFT code (7 atoms): 21 s on 16 vCPUs (Intel Xeon).", "HSE06 band edges of Bi₂GeTe₄ over the zone, without and with spin–orbit coupling, each started from r²SCAN, in our DFT code (7 atoms): 93 s on 16 vCPUs (Intel Xeon)."]}